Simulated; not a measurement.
{"material": "Cmcm YSi(111) on P-4m2 HgCdTe₂(100) [zincblende (110)]", "family": "metals on semiconductors and insulators", "design": {"substrate": "HgCdTe2", "film": "YSi", "fit": 1}, "method": "One abrupt interface between two stoichiometric slabs in vacuum, at 0 K, with the film strained to the substrate. Indices are on the axes of each space group's standard setting. Each crystal was relaxed beforehand in r²SCAN+rVV10 in VASP. The learned potential PET-MAD ranked its faces and endings, and with D3 chose the arrangement, and but for magnetic metals and some other magnets set the film's thinning and inner displacements and each slab's far face, which DFT holds as they are. r²SCAN+rVV10 in our DFT code (PAW, 480 eV, dipole correction) relaxed up to 6 Å on each side of the interface, and the same atoms of each slab alone, for up to three pairs of endings. The values are those of the pair with the highest work of separation less the cost of its two cuts, which is the potential's less what the bare slabs gain in DFT. Band edges are those of the unstrained bulk crystals in HSE06, plus any spin–orbit shift from r²SCAN in VASP, lined up by the atoms' potentials in each slab's middle, and followed to the interface along any field there.", "check_against_measurements": {"summary": "The barriers were compared with published measurements on 249 pairs, whatever face was measured and with a pair's two barriers related by its measured gap, and were 0.45 eV off for electrons and 0.53 for holes (root mean square), with the largest misses on wide gaps. Their differences between two substrates under one metal beat predicting none, though for electrons only narrowly without the gaps of over 5 eV, but those between two metals on one substrate didn't: they were 0.44 eV off against 0.38, though 70% of those measured at 0.2 eV or more had the right sign. The works were compared with those of 62 pairs, mostly from liquid drops on ceramics or glass and then raised by 28% (the median by which the solid metals' calculated surface energies exceed their liquids' measured surface tensions), and were 0.76 J/m² too high on average, most of all on nitrides, SiC and diamond, and their differences were worse than predicting none (1.04 against 0.54 J/m²). The dipole is unchecked. Where two metals' barriers were calculated to differ by 0.65 eV or more, the measured difference was typically a third of that, so a ranking of metals is the calculation's, and may not hold in real contacts. The 25 electron barriers that were calculated at 0.6 eV or less, with 1.5 eV or more for holes, were 0.5 eV too low on average. About a fifth of the library was added after this comparison: most of its magnets, ordered alloys and semimetals, every crystal of over 24 atoms, and those with Pr, Nd or a noble gas. Eleven electron barriers with those metals, seven of them Cr's, were then 0.77 eV off, or 0.43 without Cr on BN, which was 2.2 eV too low. Three more were stopped unfinished.", "properties": {"electron barrier": {"bar": "missed, with an error in a change of substrate of 0.63 eV, against a bar of 0.40 and 1.31 for predicting no change", "least_change_taken_as_resolved": "0.65 eV"}, "hole barrier": {"bar": "missed, with an error in a change of substrate of 0.80 eV, against a bar of 0.40 and 1.71 for predicting no change", "least_change_taken_as_resolved": "0.8 eV"}}, "failed": {"a barrier's change between two metals on one substrate": "an error of 0.44 eV, against a bar of 0.40 and 0.38 for predicting no change", "work of separation": "an error in a change of 1.04 J/m², against a bar of 0.45 and 0.54 for predicting no change"}}, "known_limit": "Against measurements of liquid metals on crystals with a gap, this method's works of separation did worse than predicting no change. They are those of ideal, clean faces, and can be many times the measured ones, above all on diamond, SiC and nitrides.", "warnings": ["Spin–orbit coupling may close or invert HgCdTe₂'s gap, which these edges don't allow for, so they may be out by a few tenths of an eV.", "Under this face, HgCdTe₂'s ordered cell has planes with unlike shares of Hg and Cd, where a random alloy's are alike. So its bare levels and the values belong to this ordering and ending, and needn't be the alloy's.", "HgCdTe₂ is a small ordered cell, which stands for a crystal whose mixed atoms are usually disordered. Its gap and band edges may differ from a random one's by a few tenths of an eV.", "Nothing tests how far the two crystals would react in time, or whether this interface could be grown. Other faces, endings or oxygen contents can give very different values."], "caution": "Some of these results are doubtful; see the notes after them.", "substrate": {"formula": "HgCdTe2", "space_group": "P-4m2", "lattice_lengths_A": [4.609, 4.609, 6.555], "face": "(100)", "cells_in_the_ending": 1, "outer_planes_before_relaxing": "HgTe, CdTe at 2.3 Å", "on_the_relaxed_bare_face": "each element's outermost atom lies at a depth of 0.0 Å for Te, 0.8 Å for Hg and 2.4 Å for Cd", "hse06_gap_eV": 0.43, "r2scan_rvv10_gap_without_spin_orbit_coupling_eV": 0.29, "spin_orbit_coupling_included": true, "bare_ionisation_energy_eV": 5.2, "bare_electron_affinity_eV": 4.77}, "film": {"formula": "YSi", "space_group": "Cmcm", "lattice_lengths_A": [4.276, 10.526, 3.837], "face": "(111)", "cells_in_the_ending": 1, "outer_planes_before_relaxing": "YSi, YSi at 0.9 Å, YSi at 2.8 Å", "on_the_relaxed_bare_face": "each element's outermost atom lies at a depth of 0.0 Å for Si and 0.2 Å for Y", "note": "The lattice lengths are the unstrained crystal's, and the bare levels the strained film's.", "bare_work_function_eV": 3.65}, "fit": "2 cells of YSi(111) on 2 of HgCdTe₂(100), with [11-2] along [001], in 60.4 Å² and 80 atoms; the film is strained by +0.9% and −4.4% in the plane and +0.6% along its normal", "values": {"electron_barrier_eV": -0.46, "hole_barrier_eV": 0.89, "work_of_separation_J_per_m2": 1.17, "shortest_distance_across_A": 2.49, "interface_dipole_eV": -0.66}, "standard_errors": {"electron_barrier_eV": 0.46, "hole_barrier_eV": 0.46, "interface_dipole_eV": 0.46}, "definitions": {"electron_barrier_eV": "The substrate's conduction edge less the Fermi level.", "hole_barrier_eV": "The Fermi level less the substrate's valence edge.", "work_of_separation_J_per_m2": "The energy to part the interface into two relaxed slabs, with the film still strained.", "shortest_distance_across_A": "The shortest distance between an atom of the substrate and one of the film.", "interface_dipole_eV": "How far joining raises the film's levels against the substrate's, from where a common vacuum level puts them.", "standard_errors": "Rough allowances for tied endings, a field in a slab, charge in r²SCAN's bands or a semimetal's gap on the k-mesh. They aren't statistical, and leave out the method's own error."}, "search": ["the learned potential PET-MAD, with D3's dispersion, relaxed 32 placings of 2 pairs of endings, and has a work of separation of 1.23 J/m² for this one", "HgCdTe₂ ends, before relaxing and in one cell of its face, in HgTe, CdTe at 2.3 Å", "YSi ends, before relaxing and in one cell of its face, in YSi, YSi at 0.9 Å, YSi at 2.8 Å", "HgCdTe₂'s indices are on its ordered cell's axes, and its (100) is the (110) face of its parent zincblende"], "other_endings": ["in the same DFT with HgCdTe₂ ending in CdTe, HgTe at 2.3 Å, which ranks 0.29 J/m² behind: electron barrier −0.43 eV, hole barrier 0.86 eV, dipole −0.59 eV and work of separation 0.88 J/m², with a bare ionisation energy of 5.10 eV for HgCdTe₂ and Si–Cd nearest across (its joined cell's furthest atom, of Cd, moved 0.49 Å; less sure, for charge in r²SCAN's own bands and a negative barrier)"], "bonding": "shortest distance across 2.49 Å (Si–Hg, the film's atom first); contacts within 1.17 times their covalent radii and 0.7 Å of both atoms' shortest: Si–Hg 1.7 per nm² at 2.49 Å, Si–Te 1.7 per nm² at 2.60 Å, Y–Hg 3.3 per nm² at 2.95–3.02 Å, Y–Te 8.3 per nm² at 3.23–3.63 Å", "structure": {"cell_A": [[0.0, 6.555, 0.0], [-9.218, 0.0, 0.0], [0.0, 0.0, 50.4]], "symbols": "Cd Te Hg Te Cd Te Hg Te Cd Te Hg Te Cd Te Hg Te Cd Te Hg Te Cd Te Hg Te Cd Te Hg Te Cd Te Hg Te Cd Te Hg Te Cd Te Hg Te Si Y Y Si Si Y Y Si Si Y Y Si Si Y Y Si Si Y Y Si Si Y Y Si Si Y Y Si Si Y Y Si Si Y Y Si Si Y Y Si", "substrate_atoms": 40, "positions_from_the_learned_potential_A": [[-2.3, 2.85, 8.35], [-4.61, 1.51, 7.53], [-4.61, 0.12, 9.96], [-2.3, 4.98, 10.12], [-2.3, 3.28, 12.38], [-4.61, 1.65, 12.38], [-4.61, 0.0, 14.68], [-2.3, 4.91, 14.68], [-2.3, 3.28, 16.99], [-4.61, 1.65, 16.99], [-4.61, 0.0, 19.29], [-2.3, 4.91, 19.29], [-2.3, 3.28, 21.6], [-4.61, 1.65, 21.6], [-4.61, 0.0, 23.9], [-2.3, 4.91, 23.9], [-2.28, 3.3, 26.18], [-4.56, 1.72, 26.15], [-5.17, 1.87, 28.94], [-2.39, 4.9, 28.8], [-6.91, 2.85, 8.35], [-9.21, 1.51, 7.53], [-9.22, 0.12, 9.96], [-6.91, 4.98, 10.12], [-6.91, 3.28, 12.38], [0.0, 1.65, 12.38], [0.0, 0.0, 14.68], [-6.91, 4.91, 14.68], [-6.91, 3.28, 16.99], [0.0, 1.65, 16.99], [0.0, 0.0, 19.29], [-6.91, 4.91, 19.29], [-6.91, 3.28, 21.6], [0.0, 1.65, 21.6], [0.0, 0.0, 23.9], [-6.91, 4.91, 23.9], [-6.86, 3.39, 26.23], [-9.18, 1.66, 26.22], [-9.02, 0.59, 28.73], [-7.3, 4.44, 28.84], [-6.21, 0.44, 42.87], [-8.95, 1.59, 42.63], [-3.5, 1.59, 42.01], [-6.24, 2.65, 41.94], [-7.93, 2.48, 40.07], [-6.03, 0.31, 39.9], [-5.12, 3.56, 39.28], [-3.21, 1.41, 39.1], [-4.92, 1.19, 37.33], [-7.63, 2.32, 37.14], [-6.71, 5.57, 36.52], [-4.82, 3.41, 36.34], [-6.51, 3.21, 34.55], [-4.62, 1.05, 34.34], [-8.33, 1.04, 33.83], [-6.4, 5.42, 33.59], [-3.44, 1.9, 31.72], [-6.25, 3.02, 31.53], [-5.45, 6.21, 30.87], [-8.1, 0.85, 31.03], [-1.6, 3.72, 42.87], [-4.34, 4.87, 42.63], [-8.11, 4.87, 42.01], [-1.63, 5.92, 41.94], [-3.32, 5.75, 40.07], [-1.42, 3.59, 39.9], [-0.51, 0.28, 39.28], [-7.82, 4.69, 39.1], [-0.31, 4.47, 37.33], [-3.02, 5.59, 37.14], [-2.1, 2.29, 36.52], [-0.21, 0.13, 36.34], [-1.91, 6.49, 34.55], [-0.02, 4.31, 34.43], [-3.7, 4.3, 33.78], [-1.8, 2.14, 33.56], [-8.17, 5.23, 31.96], [-1.61, 6.31, 31.61], [-0.7, 3.09, 30.84], [-3.55, 4.12, 30.95]], "relaxed_positions_A": [[-2.3, 2.85, 8.35], [-4.61, 1.51, 7.53], [-4.61, 0.12, 9.96], [-2.3, 4.98, 10.12], [-2.3, 3.28, 12.38], [-4.61, 1.65, 12.38], [-4.61, 0.0, 14.68], [-2.3, 4.91, 14.68], [-2.3, 3.28, 16.99], [-4.61, 1.65, 16.99], [-4.61, 0.0, 19.29], [-2.3, 4.91, 19.29], [-2.3, 3.28, 21.6], [-4.61, 1.65, 21.6], [-4.61, 0.0, 23.9], [-2.3, 4.91, 23.9], [-2.27, 3.33, 26.25], [-4.52, 1.67, 26.16], [-5.26, 1.89, 28.92], [-2.4, 4.97, 28.76], [-6.91, 2.85, 8.35], [-9.21, 1.51, 7.53], [-9.22, 0.12, 9.96], [-6.91, 4.98, 10.12], [-6.91, 3.28, 12.38], [0.0, 1.65, 12.38], [0.0, 0.0, 14.68], [-6.91, 4.91, 14.68], [-6.91, 3.28, 16.99], [0.0, 1.65, 16.99], [0.0, 0.0, 19.29], [-6.91, 4.91, 19.29], [-6.91, 3.28, 21.6], [0.0, 1.65, 21.6], [0.0, 0.0, 23.9], [-6.91, 4.91, 23.9], [-6.82, 3.33, 26.23], [-9.18, 1.66, 26.19], [-9.04, 0.52, 28.72], [-7.31, 4.44, 28.78], [-6.18, 0.43, 42.87], [-8.92, 1.58, 42.64], [-3.47, 1.58, 42.01], [-6.21, 2.63, 41.95], [-7.9, 2.46, 40.08], [-6.0, 0.3, 39.9], [-5.09, 3.55, 39.29], [-3.18, 1.4, 39.1], [-4.89, 1.18, 37.33], [-7.6, 2.3, 37.15], [-6.69, 5.56, 36.53], [-4.79, 3.4, 36.34], [-6.5, 3.21, 34.54], [-4.6, 1.06, 34.34], [-8.32, 1.04, 33.82], [-6.38, 5.44, 33.58], [-3.47, 1.9, 31.72], [-6.29, 3.05, 31.51], [-5.46, 6.21, 30.84], [-8.11, 0.87, 31.01], [-1.57, 3.7, 42.87], [-4.31, 4.86, 42.64], [-8.08, 4.85, 42.01], [-1.6, 5.91, 41.95], [-3.29, 5.74, 40.08], [-1.39, 3.58, 39.9], [-0.49, 0.27, 39.29], [-7.79, 4.68, 39.1], [-0.28, 4.45, 37.33], [-2.99, 5.58, 37.15], [-2.08, 2.28, 36.53], [-0.18, 0.12, 36.34], [-1.91, 6.49, 34.54], [-0.01, 4.32, 34.42], [-3.69, 4.3, 33.75], [-1.78, 2.15, 33.55], [-8.17, 5.25, 31.94], [-1.63, 6.32, 31.6], [-0.74, 3.09, 30.86], [-3.57, 4.09, 30.91]], "largest_force_eV_per_A": 0.017}, "notes_on_the_results": {"warnings": ["The Fermi level has reached r²SCAN's own conduction band, whose carriers hold it back, so the barriers are less sure. The edges are read just behind the relaxed atoms.", "A negative barrier's size isn't reliable, since the edges were corrected after the charge had settled, and the k-mesh misses the band's extremum. It means that there is little or no barrier, and that the other is about the gap.", "The joined cell has rearranged, moving an atom of Hg in HgCdTe₂ by 2.0 Å, and another search could end elsewhere."]}, "run_times": ["structure search with the learned potential PET-MAD and D3 (80 atoms): 133 s on 16 vCPUs (Intel Xeon).", "r²SCAN+rVV10 potentials and edges of a bulk crystal in our DFT code (4 atoms): 4 s on 16 vCPUs (AMD EPYC).", "HSE06 band edges of a bulk crystal in our DFT code (4 atoms): 8 s on 16 vCPUs (AMD EPYC).", "r²SCAN+rVV10 relaxation of a slab in our DFT code, 5 runs (40 to 80 atoms): 27 to 261 s each on 16 vCPUs (AMD EPYC).", "r²SCAN+rVV10 single point of a slab in our DFT code, 5 runs (40 to 80 atoms): 65 to 193 s each on 16 vCPUs (AMD EPYC)."]}